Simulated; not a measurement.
{"formula": "BaF3", "space_group": "P2_1/m", "property": "refractive index and optical absorption", "method": {"name": "r²SCAN by independent particles, moved to HSE06's gap, without excitons, local fields, phonons or spin–orbit coupling", "program": "dft", "known_error": "We have no test on magnets, and in our tests on 54 other crystals with direct gaps over 1.2 eV, it missed the refractive index measured below the gap by 3% on average."}, "notes": ["The onsets share the error of HSE06's gap. We have no test on such magnets, and in our tests on 44 magnetic insulators of 3d metals HSE06 missed the measured gap by 0.7 eV on average.", "Coordinates of k are in the reciprocal axes of the conventional cell.", "The remaining notes are on the crystal's structure and ground state.", "Where the moments lie on non-metals, the gap in r²SCAN can be far narrower than a hybrid functional's.", "r²SCAN can choose the wrong magnetic order, or give one to a crystal that really has none."], "caution": "Some of these results are doubtful; see the notes after them.", "values": {"refractive_index_at_long_wavelengths": 1.7, "electronic_permittivity": 2.95, "refractive_index_at_589_nm": 1.77, "refractive_index_at_589_nm_by_polarisation": {"along b": 1.53, "at 31° from c": 1.54, "at 36° from a": 2.22}, "birefringence_at_long_wavelengths": 0.535, "birefringence_at_589_nm": 0.69, "abbe_number": 12, "onset_of_direct_absorption_at_1_per_μm_eV": 3.43, "onset_above_band_gap_eV": 0.08, "onset_of_direct_absorption_at_10_per_μm_eV": 3.55, "direct_absorption_at_589_nm_per_μm": 0, "efficiency_of_an_ideal_solar_cell_0.5_μm_thick_by_direct_absorption_percent": 1.5}, "structure": {"cell": {"a": 4.268, "b": 4.587, "c": 6.332, "beta": 95.57}, "sites": [["Ba", "2e", 0.2436, 0.25, 0.2671], ["F", "2e", 0.299, 0.25, 0.7881], ["F", "2e", 0.707, 0.25, 0.9693], ["F", "2e", 0.7734, 0.25, 0.5063]], "relaxed_in": "r²SCAN", "starting_structure": "a guess, made by putting other elements into another crystal's structure, and relaxing or resizing it with learned potentials"}, "ground_state": {"method": "r²SCAN", "program": "dft", "energy_above_hull_meV_per_atom": 6, "magnetic_order": "ferromagnetic", "kind_of_order_is_decided_in_this_method": false}, "notes_on_the_results": {"notes": ["Every transition is moved up by 1.76 eV, which makes the least direct gap 3.42 eV, as in HSE06. The band gap in HSE06 is 3.36 eV, and without phonons nothing is absorbed between the two.", "The transition across r²SCAN's least direct gap, at a point near k = (0.36, 0, 0), is weak: its Kane energy 2|p|²/m is 0.02 eV, as a mean over polarisations. No transition at that point up to 3.0 eV higher has a mean Kane energy of 1 eV.", "The polarisations' onsets lie close together: their spread, from where one reaches 1 per μm to where all do, is 0.04 eV.", "Up to 10 eV, the mean ε₂, smoothed by 0.1 eV, has peaks of 4.1 at 3.8 eV and 3.3 at 5.5 eV.", "The mean indices, the absorption, its onsets and the efficiency are from n and k averaged over the three principal polarisations, whose permittivities are the eigenvalues of the complex tensor. The electronic permittivity is the mean of those eigenvalues in the static limit, and so needn't be the mean index squared.", "At photon energies where a polarisation has a negative ε₁ and an ε₂ under 0.05, it reflects light and hardly absorbs it, so its k counts as zero in the absorption, the onsets and the efficiency.", "The shift exceeds the gap that it corrects, so the strength of the absorption near the edge is uncertain. Where that absorption is strong, the index is uncertain too, even at long wavelengths. In a magnet one shift for all transitions is crude, and those within an ion's own shell, which colour many such crystals, are missing.", "The remaining notes are on the crystal's structure and ground state.", "The crystal's relaxation moved far from the starting structure.", "The magnetic order is undecided, since the lowest states are too close to rank with confidence.", "The gap depends on the order: in r²SCAN and on the same k-points, another state, with opposed spins and no net moment, has a gap that is 0.11 eV wider."]}, "run_times": {"this_property": ["HSE06 single point with band energies (8 atoms, 60 k-points, bands at 10 k-points, spin-polarised): 20 s on 16 vCPUs (AMD EPYC).", "r²SCAN single point with independent-particle optics (8 atoms, 288 k-points, 69 bands, k·p interpolation between the k-points, spin-polarised): 55 s on 4 vCPUs (AMD EPYC).", "r²SCAN single point with independent-particle optics (8 atoms, 288 k-points, 1 k-point for the optics, 23 empty bands, spin-polarised): 59 s on 4 vCPUs (AMD EPYC).", "Together these used 13 vCPU-minutes."]}}